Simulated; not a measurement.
{"material": "P3₁21 BaZnO₂(10-10) on F-43m BAs(111)B", "family": "junctions of semiconductors and insulators", "design": {"substrate": "BAs", "film": "BaZnO2", "fit": 1}, "method": "One abrupt interface between two stoichiometric slabs in vacuum, at 0 K, with the film strained to the substrate. Indices are on the axes of each space group's standard setting. Each crystal was relaxed beforehand in r²SCAN+rVV10 in VASP. The learned potential PET-MAD ranked its faces and endings, and with D3 chose the arrangement, and but for magnetic metals and some other magnets set the film's thinning and inner displacements and each slab's far face, which DFT holds as they are. r²SCAN+rVV10 in our DFT code (PAW, 480 eV, dipole correction) relaxed up to 6 Å on each side of the interface, and the same atoms of each slab alone, for up to three pairs of endings. The values are those of the pair with the highest work of separation less the cost of its two cuts, which is the potential's less what the bare slabs gain in DFT. Band edges are those of the unstrained bulk crystals in HSE06, plus any spin–orbit shift from r²SCAN in VASP, lined up by the atoms' potentials in each slab's middle, and followed to the interface along any field there.", "check_against_measurements": {"summary": "The valence offsets were compared with published measurements on 103 pairs, whatever face was measured, and the conduction offsets on 40, many of them derived from measured gaps. They were 0.91 and 0.93 eV off (root mean square). Half of the valence offsets were within 0.38 eV, but 19 missed by over 1 eV, and the worst by 3.9 eV. Sorted afterwards, those with a face that is said to be made neutral by a partly filled plane, or with a warning of a field, did no better than predicting no change, and those with a gap of over 6 eV were about 1.2 eV off. The work and the dipole are unchecked. About a fifth of the library was added after this comparison: most of its magnets, ordered alloys and semimetals, every crystal of over 24 atoms, and those with Pr, Nd or a noble gas.", "properties": {"valence offset": {"bar": "missed, with a mean error in a change of 0.92 eV, against a bar of 0.35 and 1.76 for predicting no change", "least_change_taken_as_resolved": "0.95 eV"}, "conduction offset": {"bar": "missed, with a mean error in a change of 0.70 eV, against a bar of 0.35 and 1.42 for predicting no change", "least_change_taken_as_resolved": "0.95 eV"}}}, "known_limit": "Our DFT code often warns that a k-mesh, which is shifted off Γ, lacks the crystal's symmetry. For 107 bulk crystals with that warning, the HSE06 gaps were within 0.1 eV of VASP's. Its effect on the slabs is untested.", "warnings": ["Nothing tests how far the two crystals would react in time, or whether this interface could be grown. Other faces, endings or oxygen contents can give very different values."], "caution": "Some of these results are doubtful; see the notes after them.", "substrate": {"formula": "BAs", "space_group": "F-43m", "lattice_lengths_A": [4.78, 4.78, 4.78], "face": "(111)B", "cells_in_the_ending": 4, "outer_planes_before_relaxing": "B, As₄ at 2.1 Å, B₄ at 2.8 Å", "on_the_relaxed_bare_face": "each element's outermost atom lies at a depth of 0.0 Å for B and 0.5 Å for As", "hse06_gap_eV": 1.75, "r2scan_rvv10_gap_without_spin_orbit_coupling_eV": 1.34, "spin_orbit_coupling_included": true, "bare_ionisation_energy_eV": 5.31, "bare_electron_affinity_eV": 3.55}, "film": {"formula": "BaZnO2", "space_group": "P3_121", "lattice_lengths_A": [5.863, 5.863, 6.701], "face": "(10-10)", "cells_in_the_ending": 1, "outer_planes_before_relaxing": "O, BaZn at 0.6 Å, O at 1.3 Å, BaO at 2.3 Å", "on_the_relaxed_bare_face": "each element's outermost atom lies at a depth of 0.0 Å for O, 0.4 Å for Ba and 0.6 Å for Zn", "note": "The lattice lengths are the unstrained crystal's, and the bare levels the strained film's.", "hse06_gap_eV": 3.98, "r2scan_rvv10_gap_without_spin_orbit_coupling_eV": 2.82, "spin_orbit_coupling_included": true, "bare_ionisation_energy_eV": 5.37, "bare_electron_affinity_eV": 1.39}, "fit": "2 cells of BaZnO₂(10-10) on 8 of BAs(111)B, with [0001] along [10-1], in 79.2 Å² and 224 atoms; the film is strained by +0.9% and −0.1% in the plane and −0.2% along its normal", "values": {"valence_offset_eV": -3.19, "conduction_offset_eV": -0.97, "work_of_separation_J_per_m2": 2.13, "shortest_distance_across_A": 1.23, "interface_dipole_eV": -3.13, "alignment": "staggered (type II), with the lower conduction edge in BaZnO₂ and the higher valence edge in BAs"}, "standard_errors": {}, "definitions": {"valence_offset_eV": "The film's valence edge less the substrate's.", "conduction_offset_eV": "The film's conduction edge less the substrate's.", "work_of_separation_J_per_m2": "The energy to part the interface into two relaxed slabs, with the film still strained.", "shortest_distance_across_A": "The shortest distance between an atom of the substrate and one of the film.", "interface_dipole_eV": "How far joining raises the film's levels against the substrate's, from where a common vacuum level puts them."}, "search": ["the learned potential PET-MAD, with D3's dispersion, relaxed 96 placings of 6 pairs of endings, and has a work of separation of 2.22 J/m² for this one", "BAs(111)B is made neutral by a partly filled outer plane, and ends, before relaxing and in 4 cells of its face, in B, As₄ at 2.1 Å, B₄ at 2.8 Å", "BaZnO₂ ends, before relaxing and in one cell of its face, in O, BaZn at 0.6 Å, O at 1.3 Å, BaO at 2.3 Å", "BaZnO₂ is chiral, and the search may have laid it in either hand"], "other_endings": ["in the same DFT with BaZnO₂ ending in ZnO, ZnO at 0.8 Å, BaO at 1.3 Å, O at 2.3 Å, which ranks 0.41 J/m² behind: valence offset −2.19 eV, conduction offset +0.03 eV, dipole −1.30 eV and work of separation 1.70 J/m², with a bare ionisation energy of 6.20 eV for BaZnO₂ and O–B nearest across (its joined cell's furthest atom, of B, moved 2.31 Å; less sure, for a field in a slab, states deep in a bare slab's gap, a rearranged joined cell and a rearranged bare slab)", "in the same DFT with BaZnO₂ ending in BaO, O at 1.1 Å, BaZn at 1.8 Å, O at 2.4 Å, which ranks 0.59 J/m² behind: valence offset −3.13 eV, conduction offset −0.90 eV, dipole −4.32 eV and work of separation 1.53 J/m², with a bare ionisation energy of 4.12 eV for BaZnO₂ and O–B nearest across (its joined cell's furthest atom, of B, moved 1.84 Å; less sure, for states deep in a bare slab's gap, a rearranged joined cell and a rearranged bare slab)"], "bonding": "shortest distance across 1.23 Å (O–B, the film's atom first); contacts within 1.17 times their covalent radii and 0.7 Å of both atoms' shortest: O–B 3.8 per nm² at 1.23–1.37 Å, Zn–As 2.5 per nm² at 2.49–2.65 Å, Ba–As 5.1 per nm² at 3.11–3.50 Å, Ba–B 1.3 per nm² at 3.34 Å", "structure": {"cell_A": [[6.761, 0.0, 0.0], [0.0, 11.71, 0.0], [0.0, 0.0, 56.0]], "symbols": "B B B As As As As B B B B As As As As B B B B As As As As B B B B As As As As B B B B As As As As B B B B As As As As B B B B As As As As B B B B As As As As B B B B As As As As B B B B As As As As B B B B As As As As B B B B As As As As B B B B As As As As B B B B As As As As B B B B As As As As B B B B As As As As B O Ba Zn O O Zn Ba O O Ba Zn O O Ba Zn O O Zn Ba O O Ba Zn O O Ba Zn O O Zn Ba O O Ba Zn O O Ba Zn O O Zn Ba O O Ba Zn O O Ba Zn O O Zn Ba O O Ba Zn O O Ba Zn O O Zn Ba O O Ba Zn O O Ba Zn O O Zn Ba O O Ba Zn O O Ba Zn O O Zn Ba O O Ba Zn O", "substrate_atoms": 128, "positions_from_the_learned_potential_A": [[0.07, 3.87, 7.54], [1.69, 1.06, 7.54], [3.32, 3.87, 7.55], [3.5, 1.89, 7.68], [1.69, 5.02, 7.69], [6.65, 1.89, 7.69], [5.07, 4.88, 7.75], [1.69, 4.89, 9.83], [3.39, 1.95, 9.84], [5.07, 4.88, 9.89], [6.76, 1.95, 9.83], [5.07, 2.93, 10.54], [6.76, 0.0, 10.54], [1.69, 2.93, 10.53], [3.39, 0.0, 10.54], [0.0, 0.0, 12.6], [5.07, 2.93, 12.6], [3.38, -0.0, 12.6], [1.69, 2.93, 12.6], [0.0, 3.9, 13.29], [1.69, 0.98, 13.29], [3.38, 3.9, 13.29], [5.07, 0.98, 13.29], [1.69, 0.98, 15.36], [0.0, 3.9, 15.36], [5.07, 0.98, 15.36], [3.38, 3.9, 15.36], [1.69, 4.88, 16.05], [3.38, 1.95, 16.05], [5.07, 4.88, 16.05], [0.0, 1.95, 16.05], [3.38, 1.95, 18.12], [1.69, 4.88, 18.12], [0.0, 1.95, 18.12], [5.07, 4.88, 18.12], [0.0, 0.0, 18.81], [5.07, 2.93, 18.81], [3.38, -0.0, 18.81], [1.69, 2.93, 18.81], [5.07, 2.93, 20.88], [3.38, 5.85, 20.88], [1.69, 2.93, 20.88], [0.0, 5.85, 20.88], [1.69, 0.98, 21.57], [0.0, 3.9, 21.57], [5.07, 0.98, 21.57], [3.38, 3.9, 21.57], [6.75, 3.9, 23.64], [1.68, 0.98, 23.64], [3.38, 3.89, 23.65], [5.05, 0.99, 23.64], [3.36, 1.95, 24.38], [1.69, 4.86, 24.3], [6.74, 1.95, 24.34], [5.07, 4.87, 24.36], [1.69, 4.86, 26.35], [3.35, 1.96, 26.5], [5.11, 4.85, 26.46], [6.7, 1.94, 26.41], [5.05, 2.9, 27.24], [3.36, 5.88, 27.05], [1.61, 2.93, 27.13], [0.09, 5.88, 27.12], [1.48, 3.3, 29.21], [3.45, 9.72, 7.54], [5.07, 6.91, 7.54], [6.7, 9.73, 7.55], [0.11, 7.75, 7.68], [5.07, 10.87, 7.69], [3.27, 7.74, 7.69], [1.69, 10.74, 7.75], [5.07, 10.74, 9.83], [0.01, 7.8, 9.84], [1.69, 10.74, 9.89], [3.38, 7.8, 9.83], [1.69, 8.78, 10.54], [3.38, 5.86, 10.54], [5.07, 8.79, 10.53], [0.01, 5.86, 10.54], [3.38, 5.85, 12.6], [1.69, 8.78, 12.6], [0.0, 5.85, 12.6], [5.07, 8.78, 12.6], [3.38, 9.76, 13.29], [5.07, 6.83, 13.29], [0.0, 9.76, 13.29], [1.69, 6.83, 13.29], [5.07, 6.83, 15.36], [3.38, 9.76, 15.36], [1.69, 6.83, 15.36], [0.0, 9.76, 15.36], [5.07, 10.73, 16.05], [6.76, 7.81, 16.05], [1.69, 10.73, 16.05], [3.38, 7.81, 16.05], [0.0, 7.81, 18.12], [5.07, 10.73, 18.12], [3.38, 7.81, 18.12], [1.69, 10.73, 18.12], [3.38, 5.85, 18.81], [1.69, 8.78, 18.81], [0.0, 5.85, 18.81], [5.07, 8.78, 18.81], [1.69, 8.78, 20.88], [0.0, 0.0, 20.88], [5.07, 8.78, 20.88], [3.38, -0.0, 20.88], [5.07, 6.83, 21.57], [3.38, 9.76, 21.57], [1.69, 6.83, 21.57], [0.0, 9.76, 21.57], [3.37, 9.76, 23.61], [5.08, 6.82, 23.64], [6.76, 9.76, 23.63], [1.69, 6.81, 23.61], [0.02, 7.8, 24.29], [5.05, 10.75, 24.3], [3.37, 7.81, 24.27], [1.7, 10.73, 24.3], [5.07, 10.79, 26.38], [0.11, 7.78, 26.34], [1.69, 10.69, 26.33], [3.31, 7.8, 26.32], [1.71, 8.8, 27.19], [0.05, 11.68, 27.06], [5.1, 8.74, 26.8], [3.3, 11.68, 27.18], [5.11, 9.14, 28.67], [1.33, 0.32, 48.43], [0.76, 8.68, 48.46], [4.35, 8.92, 47.5], [5.29, 1.52, 47.74], [5.64, 10.24, 47.0], [6.65, 0.16, 47.19], [3.2, 0.07, 46.82], [2.66, 9.12, 46.72], [0.77, 1.05, 45.57], [5.72, 8.65, 44.87], [2.16, 8.27, 45.02], [3.62, 1.25, 44.34], [1.38, 9.13, 43.46], [1.09, 0.06, 43.22], [4.47, 0.26, 42.89], [5.33, 10.26, 42.85], [5.85, 1.49, 42.06], [6.73, 9.05, 42.02], [3.36, 8.84, 41.68], [3.08, 0.35, 41.43], [0.81, 9.94, 40.54], [5.59, 11.66, 39.92], [2.22, 11.25, 39.92], [3.62, 9.93, 39.3], [1.38, 0.35, 38.39], [1.09, 8.84, 38.16], [4.47, 9.04, 37.83], [5.33, 1.48, 37.78], [5.85, 10.27, 36.99], [6.73, 0.27, 36.95], [3.36, 0.05, 36.61], [3.08, 9.13, 36.37], [0.81, 1.15, 35.48], [5.59, 8.74, 34.85], [2.22, 8.32, 34.85], [3.53, 1.17, 34.13], [1.28, 9.03, 33.33], [1.13, 11.64, 33.13], [4.49, 0.16, 32.81], [5.31, 10.18, 32.78], [5.9, 1.49, 32.34], [6.64, 9.13, 31.67], [3.22, 8.96, 31.6], [3.33, 0.32, 31.13], [0.97, 10.46, 30.69], [5.69, 0.54, 29.9], [2.3, 11.33, 29.58], [5.07, 9.52, 29.83], [1.33, 6.18, 48.43], [0.76, 2.83, 48.46], [4.35, 3.07, 47.5], [5.29, 7.38, 47.74], [5.64, 4.39, 47.0], [6.65, 6.02, 47.19], [3.2, 5.93, 46.82], [2.66, 3.26, 46.72], [0.77, 6.91, 45.57], [5.72, 2.79, 44.87], [2.16, 2.42, 45.02], [3.62, 7.1, 44.34], [1.38, 3.28, 43.46], [1.09, 5.92, 43.22], [4.47, 6.12, 42.89], [5.33, 4.41, 42.85], [5.85, 7.34, 42.06], [6.73, 3.19, 42.02], [3.36, 2.98, 41.68], [3.08, 6.2, 41.43], [0.81, 4.08, 40.54], [5.59, 5.81, 39.92], [2.22, 5.39, 39.92], [3.62, 4.08, 39.3], [1.38, 6.21, 38.39], [1.09, 2.99, 38.16], [4.47, 3.19, 37.83], [5.33, 7.33, 37.78], [5.85, 4.41, 36.99], [6.73, 6.12, 36.95], [3.36, 5.91, 36.61], [3.08, 3.28, 36.37], [0.81, 7.01, 35.48], [5.59, 2.88, 34.85], [2.22, 2.47, 34.85], [3.61, 7.03, 34.06], [1.42, 3.43, 33.34], [1.14, 6.08, 33.02], [4.55, 6.26, 32.59], [5.43, 4.49, 32.41], [5.98, 7.3, 31.69], [0.07, 3.12, 31.98], [3.39, 2.87, 31.81], [3.1, 6.37, 31.08], [0.44, 2.94, 30.01], [5.4, 5.29, 29.84], [2.48, 6.01, 29.32], [2.54, 3.99, 29.67]], "relaxed_positions_A": [[0.07, 3.87, 7.54], [1.69, 1.06, 7.54], [3.32, 3.87, 7.55], [3.5, 1.89, 7.68], [1.69, 5.02, 7.69], [6.65, 1.89, 7.69], [5.07, 4.88, 7.75], [1.69, 4.89, 9.83], [3.39, 1.95, 9.84], [5.07, 4.88, 9.89], [6.76, 1.95, 9.83], [5.07, 2.93, 10.54], [6.76, 0.0, 10.54], [1.69, 2.93, 10.53], [3.39, 0.0, 10.54], [0.0, 0.0, 12.6], [5.07, 2.93, 12.6], [3.38, 0.0, 12.6], [1.69, 2.93, 12.6], [0.0, 3.9, 13.29], [1.69, 0.98, 13.29], [3.38, 3.9, 13.29], [5.07, 0.98, 13.29], [1.69, 0.98, 15.36], [0.0, 3.9, 15.36], [5.07, 0.98, 15.36], [3.38, 3.9, 15.36], [1.69, 4.88, 16.05], [3.38, 1.95, 16.05], [5.07, 4.88, 16.05], [0.0, 1.95, 16.05], [3.38, 1.95, 18.12], [1.69, 4.88, 18.12], [0.0, 1.95, 18.12], [5.07, 4.88, 18.12], [0.0, 0.0, 18.81], [5.07, 2.93, 18.81], [3.38, 0.0, 18.81], [1.69, 2.93, 18.81], [5.07, 2.93, 20.88], [3.38, 5.85, 20.88], [1.69, 2.93, 20.88], [0.0, 5.85, 20.88], [1.69, 0.98, 21.57], [0.0, 3.9, 21.57], [5.07, 0.98, 21.57], [3.38, 3.9, 21.57], [6.77, 3.9, 23.64], [1.69, 0.98, 23.64], [3.4, 3.89, 23.65], [5.07, 0.99, 23.65], [3.37, 1.95, 24.38], [1.71, 4.86, 24.3], [6.76, 1.95, 24.34], [5.09, 4.88, 24.37], [1.73, 4.86, 26.35], [3.38, 1.96, 26.48], [5.12, 4.85, 26.48], [6.72, 1.94, 26.41], [5.06, 2.9, 27.26], [3.39, 5.88, 27.05], [1.63, 2.92, 27.11], [0.13, 5.88, 27.13], [1.49, 3.31, 29.19], [3.45, 9.72, 7.54], [5.07, 6.91, 7.54], [6.7, 9.73, 7.55], [0.11, 7.75, 7.68], [5.07, 10.87, 7.69], [3.27, 7.74, 7.69], [1.69, 10.74, 7.75], [5.07, 10.74, 9.83], [0.01, 7.8, 9.84], [1.69, 10.74, 9.89], [3.38, 7.8, 9.83], [1.69, 8.78, 10.54], [3.38, 5.86, 10.54], [5.07, 8.79, 10.53], [0.01, 5.86, 10.54], [3.38, 5.85, 12.6], [1.69, 8.78, 12.6], [0.0, 5.85, 12.6], [5.07, 8.78, 12.6], [3.38, 9.76, 13.29], [5.07, 6.83, 13.29], [0.0, 9.76, 13.29], [1.69, 6.83, 13.29], [5.07, 6.83, 15.36], [3.38, 9.76, 15.36], [1.69, 6.83, 15.36], [0.0, 9.76, 15.36], [5.07, 10.73, 16.05], [6.76, 7.81, 16.05], [1.69, 10.73, 16.05], [3.38, 7.81, 16.05], [0.0, 7.81, 18.12], [5.07, 10.73, 18.12], [3.38, 7.81, 18.12], [1.69, 10.73, 18.12], [3.38, 5.85, 18.81], [1.69, 8.78, 18.81], [0.0, 5.85, 18.81], [5.07, 8.78, 18.81], [1.69, 8.78, 20.88], [0.0, 0.0, 20.88], [5.07, 8.78, 20.88], [3.38, 0.0, 20.88], [5.07, 6.83, 21.57], [3.38, 9.76, 21.57], [1.69, 6.83, 21.57], [0.0, 9.76, 21.57], [3.39, 9.76, 23.62], [5.09, 6.82, 23.64], [6.77, 9.76, 23.64], [1.71, 6.81, 23.62], [0.04, 7.8, 24.3], [5.07, 10.75, 24.32], [3.39, 7.81, 24.28], [1.71, 10.72, 24.3], [5.1, 10.79, 26.42], [0.14, 7.78, 26.36], [1.73, 10.69, 26.34], [3.34, 7.8, 26.33], [1.75, 8.79, 27.21], [0.11, 11.68, 27.1], [5.12, 8.73, 26.82], [3.32, 11.68, 27.17], [5.13, 9.08, 28.71], [1.24, 0.33, 48.38], [0.66, 8.69, 48.4], [4.25, 8.93, 47.44], [5.19, 1.53, 47.68], [5.54, 10.25, 46.95], [6.55, 0.17, 47.14], [3.1, 0.08, 46.77], [2.57, 9.12, 46.66], [0.67, 1.06, 45.51], [5.62, 8.66, 44.82], [2.06, 8.28, 44.96], [3.52, 1.25, 44.28], [1.28, 9.14, 43.4], [1.0, 0.07, 43.17], [4.37, 0.27, 42.84], [5.23, 10.27, 42.79], [5.75, 1.49, 42.0], [6.63, 9.05, 41.96], [3.26, 8.84, 41.62], [2.98, 0.35, 41.38], [0.71, 9.94, 40.49], [5.49, 11.67, 39.86], [2.12, 11.25, 39.86], [3.53, 9.94, 39.24], [1.28, 0.36, 38.34], [1.0, 8.85, 38.1], [4.37, 9.05, 37.77], [5.23, 1.48, 37.72], [5.75, 10.28, 36.94], [6.63, 0.27, 36.89], [3.26, 0.06, 36.55], [2.98, 9.14, 36.31], [0.71, 1.16, 35.42], [5.49, 8.74, 34.8], [2.12, 8.33, 34.79], [3.46, 1.17, 34.13], [1.18, 9.07, 33.3], [1.03, 11.68, 33.06], [4.37, 0.18, 32.75], [5.14, 10.18, 32.74], [5.78, 1.52, 32.29], [6.48, 9.17, 31.61], [3.02, 9.0, 31.43], [3.17, 0.39, 31.11], [0.84, 10.5, 30.68], [5.56, 0.59, 29.85], [2.11, 11.43, 29.51], [5.03, 9.58, 29.83], [1.24, 6.19, 48.38], [0.66, 2.84, 48.4], [4.25, 3.07, 47.44], [5.19, 7.38, 47.68], [5.54, 4.39, 46.95], [6.55, 6.02, 47.14], [3.1, 5.93, 46.77], [2.57, 3.27, 46.66], [0.67, 6.91, 45.51], [5.62, 2.8, 44.82], [2.06, 2.42, 44.96], [3.52, 7.11, 44.28], [1.28, 3.28, 43.4], [1.0, 5.92, 43.17], [4.37, 6.12, 42.84], [5.23, 4.41, 42.79], [5.75, 7.35, 42.0], [6.63, 3.2, 41.96], [3.26, 2.99, 41.62], [2.98, 6.21, 41.38], [0.71, 4.09, 40.49], [5.49, 5.82, 39.86], [2.12, 5.4, 39.86], [3.53, 4.08, 39.24], [1.28, 6.21, 38.34], [1.0, 2.99, 38.1], [4.37, 3.19, 37.77], [5.23, 7.34, 37.72], [5.75, 4.42, 36.94], [6.63, 6.13, 36.89], [3.26, 5.91, 36.55], [2.98, 3.28, 36.31], [0.71, 7.02, 35.42], [5.49, 2.89, 34.8], [2.12, 2.47, 34.79], [3.53, 6.99, 34.08], [1.31, 3.43, 33.31], [1.02, 6.09, 32.96], [4.42, 6.31, 32.53], [5.33, 4.51, 32.37], [5.87, 7.33, 31.66], [-0.04, 3.15, 31.92], [3.29, 2.91, 31.76], [2.96, 6.41, 31.06], [0.45, 2.94, 30.0], [5.26, 5.32, 29.78], [2.25, 6.08, 29.27], [2.52, 4.05, 29.62]], "largest_force_eV_per_A": 0.044}, "notes_on_the_results": {"warnings": ["The slab of BAs carries a field, by which its levels are put 0.13 eV higher at the interface than in its middle. The values are less sure for that.", "Alone, the slab of BAs has states deep in its gap, as a face that isn't fully reconstructed does. Its bare levels, the dipole and the work may therefore be far from a real surface's, and so may the line-up where the crystals hardly bond.", "The slab of BaZnO₂ carries a field, by which its levels are put 0.22 eV lower at the interface than in its middle. The values are less sure for that.", "The joined cell has rearranged, moving an atom of O in BaZnO₂ by 1.7 Å, and another search could end elsewhere.", "The crystals have begun to react or mix, and the values include that. These atoms have lost at least half of their shortest bonds to their own crystal, and are bonded to the other: 1 O of BaZnO₂ (from Zn to B).", "Alone, the slab of BAs has rearranged, moving an atom of B by 2.3 Å. Its bare levels are that slab's, and the work is measured against it."]}, "run_times": ["structure search with the learned potential PET-MAD and D3 (224 atoms): 767 s on 16 vCPUs (Intel Xeon).", "r²SCAN+rVV10 potentials and edges of a bulk crystal in our DFT code, 2 runs (2 to 12 atoms): 4 to 10 s each on 16 vCPUs (AMD EPYC, Intel Xeon).", "HSE06 band edges of a bulk crystal in our DFT code, 2 runs (2 to 12 atoms): 8 to 13 s each on 16 vCPUs (AMD EPYC, Intel Xeon).", "r²SCAN+rVV10 relaxation of a slab in our DFT code, 7 runs (96 to 224 atoms): 103 to 1,561 s each on 16 vCPUs (AMD EPYC).", "r²SCAN+rVV10 single point of a slab in our DFT code, 7 runs (96 to 224 atoms): 46 to 428 s each on 16 vCPUs (AMD EPYC)."]}